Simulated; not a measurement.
{"formula": "VW4Si10", "space_group": "I4/mmm", "property": "orbital make-up of the electronic states", "method": {"name": "r²SCAN, with Löwdin's projections of the states", "program": "our DFT code", "known_error": "In our tests on 61 crystals, our DFT code and VASP agreed within 0.05 eV on a centre and 1 point on a share nine times in ten, but another choice of orbitals often changes a share by 10 to 60% of itself, and typically moves a centre by 0.1 eV, or by 0.3 for an early metal's d and 0.7 for a metal's p."}, "notes": ["Our DFT code projects the states on free atoms' orbitals, made orthogonal by Löwdin's method, and our own script averages over energy, so counts and shares are approximate.", "A shell's centre is the mean energy of the middle 80% of its filled states, over all its element's atoms, and its marks are the means around their 10% and 90% points. Its count includes its share of the bonds, so a formally empty shell has one too.", "Energies are from the Fermi level, and states are counted down to −17 eV. A shell may have gaps between its marks, so its centre is a mean and needn't be a level. Weight in a distant band can pull a mark far out, and the centre too.", "Densities of states are of both spins, and are converged to about 5%, except beside narrow peaks and in dips. Those at the Fermi level are averaged over about 0.1 eV, so beside a steep edge they take in its tail.", "The rest of the states lies in shells that aren't named, such as most elements' outer s, or in no orbital, as between the atoms. Most metals' empty p shells aren't projected on, so their neighbours' counts and shares take in part of that weight.", "These states are calculated without spin–orbit coupling, which would split W 5d."], "values": {"filled_shells": {"V 3d": {"electrons_per_atom": 4.2, "centre_eV": -1.84, "lower_mark_eV": -5.6, "upper_mark_eV": -0.5}, "W 5d": {"electrons_per_atom": 5.5, "centre_eV": -3.24, "lower_mark_eV": -7.8, "upper_mark_eV": -1.0}, "Si 3p": {"electrons_per_atom": 2.7, "centre_eV": -4.87, "lower_mark_eV": -10.2, "upper_mark_eV": -1.7}}, "states_at_the_fermi_level_per_eV_per_atom": 0.18, "mean_states_per_eV_per_atom_in_ranges_from_the_fermi_level": {"−1.5 to 0 eV": 0.33, "−0.3 to 0 eV": 0.22, "0 to 0.3 eV": 0.19, "0 to 1.5 eV": 0.17}, "shares_at_the_fermi_level_percent": {"W 5d": 42, "V 3d": 38, "Si 3p": 15, "the rest": 5}, "states_at_the_fermi_level_per_eV_per_atom_of_its_element": {"V 3d": 1.05, "W 5d": 0.29, "Si 3p": 0.04}}, "structure": {"cell": {"a": 3.193, "c": 38.979}, "sites": [["V", "2a", 0, 0, 0], ["W", "4e", 0, 0, 0.1998], ["W", "4e", 0, 0, 0.4004], ["Si", "4e", 0, 0, 0.0651], ["Si", "4e", 0, 0, 0.1323], ["Si", "4e", 0, 0, 0.267], ["Si", "4e", 0, 0, 0.3336], ["Si", "4e", 0, 0, 0.4684]], "relaxed_in": "r²SCAN", "starting_structure": "a guess, made by putting other elements into another crystal's structure, and relaxing or resizing it with learned potentials"}, "ground_state": {"method": "r²SCAN", "program": "our DFT code", "energy_above_hull_meV_per_atom": 10, "magnetic_order": "none"}, "notes_on_the_results": {"notes": ["Within 1.5 eV of the Fermi level the density of states, per eV and atom and averaged over about 0.1 eV, is highest (0.60) at the lower end of that range. Within 1.5 eV of the Fermi level it is lowest (0.078) at +0.50 eV."]}, "run_times": {"this_property": ["Our DFT code, r²SCAN single point with density of states (15 atoms, 11×11×11 k-mesh, 21×21×21 k-mesh for the density of states): 67 s on 16 vCPUs (AMD EPYC)."]}}